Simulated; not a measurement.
{"series": "Thermal ALD from MoO2Br2 and SiH3N(CH3)2", "what_changes": "the film or its face", "about": "These values are gathered from the members' own records, and the series may have further members that aren't given here. A pair of members is compared in the methods that have both. The methods disagree on it if two put it in opposite orders, each by more than any stated margin, and it's otherwise too close to tell if one is within that margin. Signs are counted likewise. A percentage is null where the mean size is within the margin. Agreement between methods doesn't show that they're right.", "quantities": [{"quantity": "the lowest temperature at which the film grows, limited or not, in K", "methods_and_checks": ["Our own mean-field simulations of thermal ALD on one face of the film, every 25 °C from 50 to 650 °C, with rate constants from plane-wave DFT: rev-vdW-DF2's structures and vibrations, and each functional's single points. Doses are 10 Pa of the precursor for 2 s and 100 Pa of each co-reactant for 10 s. optB88-vdW is close kin to rev-vdW-DF2, and RPBE has no dispersion, which can give a molecule a false barrier to landing. The model has only the film's own surface and buries free carbon only where a quantity says so, so it can miss the decomposition that ends a real window. It assumes that by-products never return, so that an uphill cycle can run, that a dose of Si or B limits itself, and that just one layer of a compound film can react in a cycle, and mixes freely. It also assumes that H and a co-reactant's own species don't crowd the precursor's, though in DFT's layers they do. Many windows rest on that, so a note gives rev-vdW-DF2's value with shared crowding where it differs. Each cycle has its own list of steps, whose choice can change a carbon-bearing precursor's growth hundreds of times, and decide whether there is any. A full layer can jam, since a step's products need their whole size in it, which can give a false lack of growth. Growth can be very sensitive to those sizes: making one residue 7% smaller cut one cycle's a hundredfold, and giving fragments that differ only in H their own sizes, in place of one, moved some onsets by over 200 K, in several functionals alike. Growth counts as the film's where it's near its composition, the precursor doesn't go on depositing with its residues, and no one foreign solid stays favoured, with over one atom a nm² of its foreign elements on the face, through all the doses (in unlimited growth, the precursor's) of the last cycle, or of most of the last ones where they swing. One usually is after some dose, so a real film may be impure. Growth doesn't count as self-limited where a longer dose of the precursor, or of a co-reactant with Al or Zn, was found to raise the deposit steeply, to several layers. All four functionals put every checked deposition from a halide, a carbonyl or RuO4 too far uphill, by about half of its enthalpy's mean size, so a lack of growth, or etching, may be false even where they agree. This model missed our pass mark against published processes (70% of each outcome right, and temperatures within 50 K, better than guessing their median and 75% in order). So did an earlier version, whose cases guided its changes. It ran at its own doses, on flat faces, and is fitted to no case, but wasn't built blind to any. Growth counted, self-limited or not, at any temperature that the paper tried, unless one foreign solid stayed favoured. The figures are rev-vdW-DF2's. Its new cases are too few for a pass. Of 6 processes that grew the metal, it grew it in 3, but all of those are just old cases with one more dose. In 6 that grew an oxide or a nitride, it grew no metal, but nothing else either. For 7 precursors, its temperatures of decomposition were a mean 219 K from the published ones (42% of the absolute temperature; +162 K with its sign), or 120 K (23%; +40 K) if their carbon can become graphite, against 85 K for guessing their median. Many of the published ones are only upper bounds, and one is disputed. On the old cases, which are no test of the changes, it grew the metal in 19 of the 24 that did (RPBE in 4, and rev-vdW-DF2 in 2 if every adsorbate crowds every other), and wrongly in 3 of the 11 that didn't. It was off by 78 K (16%; +58 K) in 18 lowest reported temperatures of growth, against 47 K for guessing, and by 267 K (50%; +255 K) in 8 of decomposition, or 126 K (24%; +37 K) with graphite, against 86 K. Temperatures outside 50 to 650 °C count as those ends, and without graphite 9 of the 15 precursors didn't decompose below 650 °C. Most of the processes that grew the metal burn the ligands of Ru, Rh or Ir, and none confirms the model's growth from a chloride, or of a silicide or an aluminide. The model also missed our pass mark on published processes for Co, Cu, Ni, Pt, W and four nitrides, with no silicide or aluminide among them. They were listed beforehand, but the model was then changed after runs on closely related cycles, and a few weren't calculated. In rev-vdW-DF2 it grew the metal in 13 of 15 that did (7 if every adsorbate crowds every other, and 4 in RPBE), though two of those were only a Cu precursor's own decomposition. The count stayed at 13 until more of nitrogen's steps were added, which made it 14, but that came after these results had been seen, so the gain is no test. It grew the metal in just 2 of 12 more that had been set aside as poorer tests. It grew a conducting nitride in 2 of 10 that did, and only from 450 °C. Of 28 that gave an oxide, another nitride or nothing, it wrongly grew the conductor in 11 (4 with that crowding), and nothing in 14. With O₂ or O₃ as the only co-reactant, all 12 processes of Co, Cu, Ni and W really gave oxides, but it gave the metal in 7. It was off by a mean 122 K (23% of the absolute temperature; +89 K with its sign) in 11 lowest reported temperatures of growth, most of all on the nitrides, against 79 K for guessing their median. In 11 temperatures of decomposition, many only bounds and none on Cu or Ni, it was off by 264 K (51%; +264 K), or 135 K (26%; +84 K) with graphite, against 66 K. Those figures count as 650 °C the 2 that didn't grow below that, and the 7 that didn't decompose (1 with graphite)."], "members": [{"member": "Mo₃Si(110)", "note": "None up to 923 K in rev-vdW-DF2, r²SCAN+rVV10, optB88-vdW and RPBE. SiO leaves as fast as its vapour pressure in the model allows at 550 to 650 °C in rev-vdW-DF2; 550 to 650 °C in optB88-vdW; 425 to 550 °C in RPBE. That rate is an upper bound, and the pressure can be several powers of ten off, so any etching, onset or end of growth there is unsure. Near or below the simulated amounts of O*, DFT's layers rebuild the face or react, so their saturation is unsure, and a real face may go on reacting."}, {"member": "Mo₅Si₃(110)", "note": "None up to 923 K in rev-vdW-DF2, r²SCAN+rVV10, optB88-vdW and RPBE. MoOBr2 or SiO leaves as fast as its vapour pressure in the model allows at 550 to 650 °C in rev-vdW-DF2; 375 °C in r²SCAN+rVV10; 550 to 650 °C in optB88-vdW; 425 to 550 °C in RPBE. That rate is an upper bound, and the pressure can be several powers of ten off, so any etching, onset or end of growth there is unsure. Near or below the simulated amounts of O*, DFT's layers rebuild the face or react, so their saturation is unsure, and a real face may go on reacting."}, {"member": "hexagonal MoSi₂(10-11)", "note": "None up to 923 K in rev-vdW-DF2, r²SCAN+rVV10, optB88-vdW and RPBE. MoOBr3 or SiO leaves as fast as its vapour pressure in the model allows at 550 to 650 °C in rev-vdW-DF2; 75 and 550 to 650 °C in optB88-vdW. That rate is an upper bound, and the pressure can be several powers of ten off, so any etching, onset or end of growth there is unsure. Near or below the simulated amounts of O*, DFT's layers rebuild the face or react, so their saturation is unsure, and a real face may go on reacting."}, {"member": "tetragonal MoSi₂(110)", "note": "None up to 923 K in rev-vdW-DF2, r²SCAN+rVV10 and optB88-vdW. The cycles already deposit from 898 K in rev-vdW-DF2 (solid SiO2), 898 K in optB88-vdW (solid SiO2) and 723 K in RPBE (solid SiO2), and only the favouring of that solid keeps this from counting. How much of it would form wasn't calculated. MoO2Br or SiO leaves as fast as its vapour pressure in the model allows at 550 to 650 °C in rev-vdW-DF2; 500 and 550 to 650 °C in optB88-vdW; 425 to 550 °C in RPBE. That rate is an upper bound, and the pressure can be several powers of ten off, so any etching, onset or end of growth there is unsure.", "RPBE": 773.0}, {"member": "tetragonal MoSi₂(112)", "note": "None up to 923 K in r²SCAN+rVV10, optB88-vdW and RPBE. With shared crowding, none. The cycles already deposit from 848 K in rev-vdW-DF2 (solid SiO2) and 873 K in optB88-vdW (solid SiO2), and only the favouring of that solid keeps this from counting. How much of it would form wasn't calculated. SiO leaves as fast as its vapour pressure in the model allows at 550 to 650 °C in rev-vdW-DF2; 550 to 650 °C in optB88-vdW; 425 to 450 °C in RPBE. That rate is an upper bound, and the pressure can be several powers of ten off, so any etching, onset or end of growth there is unsure. Near or below the simulated amounts of O*, DFT's layers rebuild the face or react, so their saturation is unsure, and a real face may go on reacting.", "rev-vdW-DF2": 923.0}]}, {"quantity": "the width of the film's window of self-limited growth up to 400 °C, in K (25 for each temperature in it)", "methods_and_checks": ["Our own mean-field simulations of thermal ALD on one face of the film, every 25 °C from 50 to 650 °C, with rate constants from plane-wave DFT: rev-vdW-DF2's structures and vibrations, and each functional's single points. Doses are 10 Pa of the precursor for 2 s and 100 Pa of each co-reactant for 10 s. optB88-vdW is close kin to rev-vdW-DF2, and RPBE has no dispersion, which can give a molecule a false barrier to landing. The model has only the film's own surface and buries free carbon only where a quantity says so, so it can miss the decomposition that ends a real window. It assumes that by-products never return, so that an uphill cycle can run, that a dose of Si or B limits itself, and that just one layer of a compound film can react in a cycle, and mixes freely. It also assumes that H and a co-reactant's own species don't crowd the precursor's, though in DFT's layers they do. Many windows rest on that, so a note gives rev-vdW-DF2's value with shared crowding where it differs. Each cycle has its own list of steps, whose choice can change a carbon-bearing precursor's growth hundreds of times, and decide whether there is any. A full layer can jam, since a step's products need their whole size in it, which can give a false lack of growth. Growth can be very sensitive to those sizes: making one residue 7% smaller cut one cycle's a hundredfold, and giving fragments that differ only in H their own sizes, in place of one, moved some onsets by over 200 K, in several functionals alike. Growth counts as the film's where it's near its composition, the precursor doesn't go on depositing with its residues, and no one foreign solid stays favoured, with over one atom a nm² of its foreign elements on the face, through all the doses (in unlimited growth, the precursor's) of the last cycle, or of most of the last ones where they swing. One usually is after some dose, so a real film may be impure. Growth doesn't count as self-limited where a longer dose of the precursor, or of a co-reactant with Al or Zn, was found to raise the deposit steeply, to several layers. All four functionals put every checked deposition from a halide, a carbonyl or RuO4 too far uphill, by about half of its enthalpy's mean size, so a lack of growth, or etching, may be false even where they agree. This model missed our pass mark against published processes (70% of each outcome right, and temperatures within 50 K, better than guessing their median and 75% in order). So did an earlier version, whose cases guided its changes. It ran at its own doses, on flat faces, and is fitted to no case, but wasn't built blind to any. Growth counted, self-limited or not, at any temperature that the paper tried, unless one foreign solid stayed favoured. The figures are rev-vdW-DF2's. Its new cases are too few for a pass. Of 6 processes that grew the metal, it grew it in 3, but all of those are just old cases with one more dose. In 6 that grew an oxide or a nitride, it grew no metal, but nothing else either. For 7 precursors, its temperatures of decomposition were a mean 219 K from the published ones (42% of the absolute temperature; +162 K with its sign), or 120 K (23%; +40 K) if their carbon can become graphite, against 85 K for guessing their median. Many of the published ones are only upper bounds, and one is disputed. On the old cases, which are no test of the changes, it grew the metal in 19 of the 24 that did (RPBE in 4, and rev-vdW-DF2 in 2 if every adsorbate crowds every other), and wrongly in 3 of the 11 that didn't. It was off by 78 K (16%; +58 K) in 18 lowest reported temperatures of growth, against 47 K for guessing, and by 267 K (50%; +255 K) in 8 of decomposition, or 126 K (24%; +37 K) with graphite, against 86 K. Temperatures outside 50 to 650 °C count as those ends, and without graphite 9 of the 15 precursors didn't decompose below 650 °C. Most of the processes that grew the metal burn the ligands of Ru, Rh or Ir, and none confirms the model's growth from a chloride, or of a silicide or an aluminide. The model also missed our pass mark on published processes for Co, Cu, Ni, Pt, W and four nitrides, with no silicide or aluminide among them. They were listed beforehand, but the model was then changed after runs on closely related cycles, and a few weren't calculated. In rev-vdW-DF2 it grew the metal in 13 of 15 that did (7 if every adsorbate crowds every other, and 4 in RPBE), though two of those were only a Cu precursor's own decomposition. The count stayed at 13 until more of nitrogen's steps were added, which made it 14, but that came after these results had been seen, so the gain is no test. It grew the metal in just 2 of 12 more that had been set aside as poorer tests. It grew a conducting nitride in 2 of 10 that did, and only from 450 °C. Of 28 that gave an oxide, another nitride or nothing, it wrongly grew the conductor in 11 (4 with that crowding), and nothing in 14. With O₂ or O₃ as the only co-reactant, all 12 processes of Co, Cu, Ni and W really gave oxides, but it gave the metal in 7. It was off by a mean 122 K (23% of the absolute temperature; +89 K with its sign) in 11 lowest reported temperatures of growth, most of all on the nitrides, against 79 K for guessing their median. In 11 temperatures of decomposition, many only bounds and none on Cu or Ni, it was off by 264 K (51%; +264 K), or 135 K (26%; +84 K) with graphite, against 66 K. Those figures count as 650 °C the 2 that didn't grow below that, and the 7 that didn't decompose (1 with graphite)."], "members": [{"member": "Mo₃Si(110)", "note": "SiO leaves as fast as its vapour pressure in the model allows at 550 to 650 °C in rev-vdW-DF2; 550 to 650 °C in optB88-vdW; 425 to 550 °C in RPBE. That rate is an upper bound, and the pressure can be several powers of ten off, so any etching, onset or end of growth there is unsure. Near or below the simulated amounts of O*, DFT's layers rebuild the face or react, so their saturation is unsure, and a real face may go on reacting.", "rev-vdW-DF2": 0.0, "r²SCAN+rVV10": 0.0, "optB88-vdW": 0.0, "RPBE": 0.0}, {"member": "Mo₅Si₃(110)", "note": "MoOBr2 or SiO leaves as fast as its vapour pressure in the model allows at 550 to 650 °C in rev-vdW-DF2; 375 °C in r²SCAN+rVV10; 550 to 650 °C in optB88-vdW; 425 to 550 °C in RPBE. That rate is an upper bound, and the pressure can be several powers of ten off, so any etching, onset or end of growth there is unsure. Near or below the simulated amounts of O*, DFT's layers rebuild the face or react, so their saturation is unsure, and a real face may go on reacting.", "rev-vdW-DF2": 0.0, "r²SCAN+rVV10": 0.0, "optB88-vdW": 0.0, "RPBE": 0.0}, {"member": "hexagonal MoSi₂(10-11)", "note": "MoOBr3 or SiO leaves as fast as its vapour pressure in the model allows at 550 to 650 °C in rev-vdW-DF2; 75 and 550 to 650 °C in optB88-vdW. That rate is an upper bound, and the pressure can be several powers of ten off, so any etching, onset or end of growth there is unsure. Near or below the simulated amounts of O*, DFT's layers rebuild the face or react, so their saturation is unsure, and a real face may go on reacting.", "rev-vdW-DF2": 0.0, "r²SCAN+rVV10": 0.0, "optB88-vdW": 0.0, "RPBE": 0.0}, {"member": "tetragonal MoSi₂(110)", "note": "MoO2Br or SiO leaves as fast as its vapour pressure in the model allows at 550 to 650 °C in rev-vdW-DF2; 500 and 550 to 650 °C in optB88-vdW; 425 to 550 °C in RPBE. That rate is an upper bound, and the pressure can be several powers of ten off, so any etching, onset or end of growth there is unsure.", "rev-vdW-DF2": 0.0, "r²SCAN+rVV10": 0.0, "optB88-vdW": 0.0, "RPBE": 0.0}, {"member": "tetragonal MoSi₂(112)", "note": "SiO leaves as fast as its vapour pressure in the model allows at 550 to 650 °C in rev-vdW-DF2; 550 to 650 °C in optB88-vdW; 425 to 450 °C in RPBE. That rate is an upper bound, and the pressure can be several powers of ten off, so any etching, onset or end of growth there is unsure. Near or below the simulated amounts of O*, DFT's layers rebuild the face or react, so their saturation is unsure, and a real face may go on reacting.", "rev-vdW-DF2": 0.0, "r²SCAN+rVV10": 0.0, "optB88-vdW": 0.0, "RPBE": 0.0}], "agreement": {"margin": 25.0, "all methods but RPBE": {"on_each_member's_sign": {"agree": 0, "disagree": 0, "too_close_to_tell": 5}, "on_each_pair's_order": {"agree": 0, "disagree": 0, "too_close_to_tell": 10}}, "all methods": {"on_each_member's_sign": {"agree": 0, "disagree": 0, "too_close_to_tell": 5}, "on_each_pair's_order": {"agree": 0, "disagree": 0, "too_close_to_tell": 10}}, "r²SCAN+rVV10 against rev-vdW-DF2": {"on_each_member's_sign": {"agree": 0, "disagree": 0, "too_close_to_tell": 5}, "on_each_pair's_order": {"agree": 0, "disagree": 0, "too_close_to_tell": 10}, "mean_difference": 0.0, "mean_absolute_difference_as_percent_of_the_mean_size": null, "mean_absolute_difference_in_changes_between_members_as_percent_of_their_mean_size": null}, "optB88-vdW against rev-vdW-DF2": {"on_each_member's_sign": {"agree": 0, "disagree": 0, "too_close_to_tell": 5}, "on_each_pair's_order": {"agree": 0, "disagree": 0, "too_close_to_tell": 10}, "mean_difference": 0.0, "mean_absolute_difference_as_percent_of_the_mean_size": null, "mean_absolute_difference_in_changes_between_members_as_percent_of_their_mean_size": null}, "RPBE against rev-vdW-DF2": {"on_each_member's_sign": {"agree": 0, "disagree": 0, "too_close_to_tell": 5}, "on_each_pair's_order": {"agree": 0, "disagree": 0, "too_close_to_tell": 10}, "mean_difference": 0.0, "mean_absolute_difference_as_percent_of_the_mean_size": null, "mean_absolute_difference_in_changes_between_members_as_percent_of_their_mean_size": null}}}]}